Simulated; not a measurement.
{"material": "Cc Cu₂SnS₃(010) on R-3c LaAlO₃(10-14)", "family": "junctions of semiconductors and insulators", "design": {"substrate": "LaAlO3", "film": "Cu2SnS3", "fit": 1}, "method": "One abrupt interface between two stoichiometric slabs in vacuum, at 0 K, with the film strained to the substrate. Indices are on the axes of each space group's standard setting. Each crystal was relaxed beforehand in r²SCAN+rVV10 in VASP. The learned potential PET-MAD ranked its faces and endings, and with D3 chose the arrangement, and but for magnetic metals and some other magnets set the film's thinning and inner displacements and each slab's far face, which DFT holds as they are. r²SCAN+rVV10 in our DFT code (PAW, 480 eV, dipole correction) relaxed up to 6 Å on each side of the interface, and the same atoms of each slab alone, for up to three pairs of endings. The values are those of the pair with the highest work of separation less the cost of its two cuts, which is the potential's less what the bare slabs gain in DFT. Band edges are those of the unstrained bulk crystals in HSE06, plus any spin–orbit shift from r²SCAN in VASP, lined up by the atoms' potentials in each slab's middle, and followed to the interface along any field there.", "check_against_measurements": {"summary": "The valence offsets were compared with published measurements on 103 pairs, whatever face was measured, and the conduction offsets on 40, many of them derived from measured gaps. They were 0.91 and 0.93 eV off (root mean square). Half of the valence offsets were within 0.38 eV, but 19 missed by over 1 eV, and the worst by 3.9 eV. Sorted afterwards, those with a face that is said to be made neutral by a partly filled plane, or with a warning of a field, did no better than predicting no change, and those with a gap of over 6 eV were about 1.2 eV off. The work and the dipole are unchecked. About a fifth of the library was added after this comparison: most of its magnets, ordered alloys and semimetals, every crystal of over 24 atoms, and those with Pr, Nd or a noble gas.", "properties": {"valence offset": {"bar": "missed, with a mean error in a change of 0.92 eV, against a bar of 0.35 and 1.76 for predicting no change", "least_change_taken_as_resolved": "0.95 eV"}, "conduction offset": {"bar": "missed, with a mean error in a change of 0.70 eV, against a bar of 0.35 and 1.42 for predicting no change", "least_change_taken_as_resolved": "0.95 eV"}}}, "known_limit": "Our DFT code often warns that a k-mesh, which is shifted off Γ, lacks the crystal's symmetry. For 107 bulk crystals with that warning, the HSE06 gaps were within 0.1 eV of VASP's. Its effect on the slabs is untested.", "warnings": ["Nothing tests how far the two crystals would react in time, or whether this interface could be grown. Other faces, endings or oxygen contents can give very different values."], "caution": "Some of these results are doubtful; see the notes after them.", "substrate": {"formula": "LaAlO3", "space_group": "R-3c", "lattice_lengths_A": [5.35, 5.35, 13.066], "face": "(10-14)", "cells_in_the_ending": 1, "outer_planes_before_relaxing": "O₂, La₂Al₂O₂ at 1.4 Å, O₄ at 2.7 Å (the cut goes through a plane of O₄, and leaves it partly filled, with O₂)", "on_the_relaxed_bare_face": "each element's outermost atom lies at a depth of 0.0 Å for O, 0.9 Å for La and 1.1 Å for Al", "hse06_gap_eV": 5.24, "r2scan_rvv10_gap_without_spin_orbit_coupling_eV": 4.34, "spin_orbit_coupling_included": true, "bare_ionisation_energy_eV": 7.46, "bare_electron_affinity_eV": 2.21}, "film": {"formula": "Cu2SnS3", "space_group": "Cc", "lattice_lengths_A": [6.613, 11.466, 6.634], "face": "(010)", "cells_in_the_ending": 1, "outer_planes_before_relaxing": "CuSnS₂, Cu₂S₂ at 1.9 Å", "on_the_relaxed_bare_face": "each element's outermost atom lies at a depth of 0.0 Å for S, 0.8 Å for Cu and 0.8 Å for Sn", "note": "The lattice lengths are the unstrained crystal's, and the bare levels the strained film's.", "hse06_gap_eV": 0.6, "r2scan_rvv10_gap_without_spin_orbit_coupling_eV": 0.04, "spin_orbit_coupling_included": true, "bare_ionisation_energy_eV": 5.64, "bare_electron_affinity_eV": 5.04}, "fit": "2 cells of Cu₂SnS₃(010) on 2 of LaAlO₃(10-14), with [101] along [20-2-1], in 80.9 Å² and 236 atoms; the film is strained by −0.9% and −1.3% in the plane and +1.0% along its normal", "values": {"valence_offset_eV": 2.96, "conduction_offset_eV": -1.68, "work_of_separation_J_per_m2": 1.35, "shortest_distance_across_A": 2.13, "interface_dipole_eV": 1.14, "alignment": "straddling (type I), with the lower conduction edge in Cu₂SnS₃ and the higher valence edge in Cu₂SnS₃"}, "standard_errors": {}, "definitions": {"valence_offset_eV": "The film's valence edge less the substrate's.", "conduction_offset_eV": "The film's conduction edge less the substrate's.", "work_of_separation_J_per_m2": "The energy to part the interface into two relaxed slabs, with the film still strained.", "shortest_distance_across_A": "The shortest distance between an atom of the substrate and one of the film.", "interface_dipole_eV": "How far joining raises the film's levels against the substrate's, from where a common vacuum level puts them."}, "search": ["the learned potential PET-MAD, with D3's dispersion, relaxed 128 placings of 6 pairs of endings, and has a work of separation of 1.46 J/m² for this one", "LaAlO₃ ends, before relaxing and in one cell of its face, in O₂, La₂Al₂O₂ at 1.4 Å, O₄ at 2.7 Å (the cut goes through a plane of O₄, and leaves it partly filled, with O₂)", "Cu₂SnS₃ ends, before relaxing and in one cell of its face, in CuSnS₂, Cu₂S₂ at 1.9 Å"], "other_endings": ["in the same DFT with LaAlO₃ ending in O₂, La₂Al₂O₂ at 1.3 Å, O₄ at 2.6 Å (the cut goes through a plane of O₄, and leaves it partly filled, with O₂), which ranks 0.37 J/m² behind: valence offset +2.15 eV, conduction offset −2.49 eV, dipole +0.24 eV and work of separation 0.82 J/m², with a bare ionisation energy of 7.55 eV for LaAlO₃ and Cu–O nearest across (its joined cell's furthest atom, of Cu, moved 0.74 Å; less sure, for next to no gap in the joined cell)", "in the same DFT with Cu₂SnS₃ ending in CuS, CuSnS₂ at 2.0 Å (the cut goes through a plane of Cu₂S₂, and leaves it partly filled, with CuS), which ranks 0.38 J/m² behind: valence offset +3.17 eV, conduction offset −1.47 eV, dipole +1.50 eV and work of separation 1.04 J/m², with a bare ionisation energy of 5.79 eV for Cu₂SnS₃ and Cu–O nearest across (its joined cell's furthest atom, of Cu, moved 2.46 Å; less sure, for a rearranged joined cell)"], "bonding": "shortest distance across 2.13 Å (Sn–O, the film's atom first); contacts within 1.17 times their covalent radii and 0.7 Å of both atoms' shortest: Sn–O 6.2 per nm² at 2.13–2.35 Å, S–La 9.9 per nm² at 3.00–3.34 Å, Cu–La 2.5 per nm² at 3.61–3.62 Å", "structure": {"cell_A": [[0.0, 7.558, 0.0], [-10.699, 0.0, 0.0], [0.0, 0.0, 53.76]], "symbols": "O O La La Al Al O O O O O O La La Al Al O O O O O O La La Al Al O O O O O O La La Al Al O O O O O O La La Al Al O O O O O O La La Al Al O O O O O O La La Al Al O O O O O O La La Al Al O O O O O O La La Al Al O O O O O O La La Al Al O O O O O O La La Al Al O O O O O O La La Al Al O O O O O O La La Al Al O O O O O O La La Al Al O O O O Cu S S Sn S Cu Cu S Sn S S Cu Cu S S Sn S Cu Cu S Sn S S Cu Cu S S Sn S Cu Cu S Sn S S Cu Cu S S Sn S Cu Cu S Sn S S Cu Cu S S Sn S Cu Cu S Sn S S Cu Cu S S Sn S Cu Cu S Sn S S Cu Cu S S Sn S Cu Cu S Sn S S Cu Cu S S Sn S Cu Cu S Sn S S Cu", "substrate_atoms": 140, "positions_from_the_learned_potential_A": [[-1.02, 3.74, 6.54], [-1.03, 7.54, 6.58], [-0.08, 5.64, 7.5], [-0.06, 1.87, 7.54], [-2.51, 3.74, 7.63], [-2.53, 7.55, 7.65], [-2.75, 5.64, 7.51], [-2.87, 1.87, 7.45], [-4.1, 7.49, 8.73], [-1.42, 3.67, 9.05], [-4.04, 3.79, 8.8], [-1.48, 0.05, 9.12], [-2.7, 1.88, 10.29], [-2.7, 5.63, 10.24], [-10.69, 7.54, 10.24], [-0.01, 3.75, 10.24], [-5.22, 1.86, 10.26], [-0.09, 5.65, 10.22], [-1.34, 3.67, 11.6], [-3.92, 7.44, 11.49], [-1.23, 0.06, 11.71], [-4.02, 3.85, 11.59], [-0.0, 5.65, 12.92], [-0.0, 1.87, 12.92], [-2.67, 3.76, 12.92], [-2.67, 7.54, 12.92], [-2.52, 5.65, 12.92], [-2.83, 1.87, 12.92], [-4.09, 7.43, 14.18], [-1.26, 3.65, 14.18], [-3.94, 3.87, 14.33], [-1.41, 0.09, 14.33], [-2.67, 1.88, 15.59], [-2.67, 5.65, 15.59], [-0.0, 7.54, 15.59], [-0.0, 3.76, 15.59], [-5.2, 1.88, 15.59], [-0.15, 5.65, 15.59], [-1.41, 3.66, 16.85], [-3.94, 7.44, 16.85], [-1.26, 0.1, 17.0], [-4.09, 3.87, 17.0], [-0.0, 5.66, 18.26], [-0.0, 1.88, 18.26], [-2.67, 3.77, 18.26], [-2.67, 7.55, 18.26], [-2.52, 5.66, 18.26], [-2.83, 1.88, 18.26], [-4.03, 7.46, 19.58], [-1.25, 3.68, 19.5], [-3.92, 3.87, 19.71], [-1.37, 0.08, 19.62], [-2.65, 1.88, 20.87], [-2.69, 5.69, 20.89], [-5.36, 7.55, 20.93], [-5.36, 3.78, 20.94], [-5.21, 1.89, 20.91], [-0.07, 5.66, 20.9], [-1.49, 3.79, 22.09], [-4.06, 7.53, 22.35], [-1.37, 7.53, 22.2], [-4.19, 3.82, 22.47], [-5.46, 5.63, 23.91], [-5.25, 1.86, 23.52], [-2.64, 3.8, 23.5], [-2.62, 7.55, 23.52], [-2.9, 5.67, 23.64], [-2.67, 1.89, 23.56], [-1.27, 4.04, 24.7], [-1.3, 7.29, 24.77], [-6.37, 3.74, 6.54], [-6.38, 7.54, 6.58], [-5.43, 5.64, 7.5], [-5.41, 1.87, 7.54], [-7.86, 3.74, 7.63], [-7.88, 7.55, 7.65], [-8.1, 5.64, 7.51], [-8.22, 1.87, 7.45], [-9.45, 7.49, 8.73], [-6.76, 3.67, 9.05], [-9.39, 3.79, 8.8], [-6.83, 0.05, 9.12], [-8.05, 1.88, 10.29], [-8.05, 5.63, 10.24], [-5.34, 7.54, 10.24], [-5.36, 3.75, 10.24], [-10.57, 1.86, 10.26], [-5.44, 5.65, 10.22], [-6.69, 3.67, 11.6], [-9.26, 7.44, 11.49], [-6.58, 0.06, 11.71], [-9.37, 3.85, 11.59], [-5.35, 5.65, 12.92], [-5.35, 1.87, 12.92], [-8.02, 3.76, 12.92], [-8.02, 7.54, 12.92], [-7.87, 5.65, 12.92], [-8.17, 1.87, 12.92], [-9.44, 7.43, 14.18], [-6.61, 3.65, 14.18], [-9.29, 3.87, 14.33], [-6.76, 0.09, 14.33], [-8.02, 1.88, 15.59], [-8.02, 5.65, 15.59], [-5.35, 7.54, 15.59], [-5.35, 3.76, 15.59], [-10.55, 1.88, 15.59], [-5.5, 5.65, 15.59], [-6.76, 3.66, 16.85], [-9.29, 7.44, 16.85], [-6.61, 0.1, 17.0], [-9.44, 3.87, 17.0], [-5.35, 5.66, 18.26], [-5.35, 1.88, 18.26], [-8.02, 3.77, 18.26], [-8.02, 7.55, 18.26], [-7.87, 5.66, 18.26], [-8.17, 1.88, 18.26], [-9.39, 7.48, 19.58], [-6.59, 3.69, 19.49], [-9.27, 3.84, 19.7], [-6.72, 0.07, 19.61], [-8.07, 1.87, 20.88], [-8.01, 5.68, 20.89], [-0.01, 0.0, 20.94], [-0.01, 3.77, 20.94], [-10.62, 1.88, 20.95], [-5.45, 5.66, 20.95], [-6.84, 3.66, 22.09], [-9.38, 7.46, 22.31], [-6.72, 0.12, 22.19], [-9.51, 3.85, 22.44], [-10.61, 5.71, 23.55], [-0.14, 1.93, 23.95], [-8.0, 3.74, 23.49], [-7.96, 0.02, 23.5], [-7.93, 5.67, 23.57], [-8.37, 1.88, 23.6], [-6.64, 3.45, 24.69], [-6.66, 0.33, 24.75], [-5.66, 3.77, 46.49], [-6.73, 5.58, 47.17], [-6.73, 1.98, 47.22], [-5.5, 0.01, 46.74], [-9.16, 0.01, 45.24], [-2.56, 1.85, 45.23], [-2.47, 5.68, 45.22], [-3.83, 7.53, 45.01], [-5.24, 3.67, 43.32], [-6.61, 5.76, 43.28], [-6.7, 1.78, 43.22], [-5.21, 0.04, 43.2], [-2.54, 5.7, 41.31], [-4.01, 7.44, 41.26], [-9.28, 0.09, 41.2], [-2.57, 1.79, 41.17], [-6.52, 1.88, 39.49], [-5.28, 7.54, 39.37], [-10.62, 7.55, 39.33], [-6.53, 5.66, 39.22], [-7.92, 1.79, 37.54], [-3.93, 0.09, 37.5], [-9.36, 7.44, 37.44], [-7.89, 5.71, 37.39], [-5.22, 3.81, 35.51], [-6.69, 5.55, 35.47], [-6.61, 1.98, 35.41], [-5.25, 7.46, 35.37], [-9.2, 7.55, 33.7], [-2.6, 1.87, 33.57], [-2.6, 5.66, 33.54], [-3.85, 7.55, 33.43], [-5.24, 3.68, 31.75], [-6.61, 5.76, 31.71], [-6.69, 1.77, 31.65], [-5.21, 0.04, 31.6], [-2.52, 5.71, 29.71], [-4.0, 7.42, 29.71], [-9.26, 0.11, 29.64], [-2.59, 1.78, 29.59], [-6.46, 1.89, 27.96], [-5.25, 7.54, 27.83], [-10.63, 0.01, 27.81], [-6.55, 5.69, 27.63], [-7.62, 1.89, 25.86], [-4.04, 7.48, 25.86], [-9.37, 0.07, 25.89], [-8.4, 5.68, 26.35], [-0.31, 7.55, 46.49], [-1.38, 1.8, 47.17], [-1.38, 5.76, 47.22], [-0.15, 3.79, 46.74], [-3.82, 3.78, 45.24], [-7.91, 5.63, 45.23], [-7.82, 1.9, 45.22], [-9.18, 3.75, 45.01], [-10.59, 7.45, 43.32], [-1.26, 1.98, 43.28], [-1.35, 5.56, 43.22], [-10.56, 3.82, 43.2], [-7.89, 1.92, 41.31], [-9.36, 3.66, 41.26], [-3.93, 3.87, 41.2], [-7.92, 5.57, 41.17], [-1.17, 5.66, 39.49], [-10.63, 3.76, 39.37], [-5.28, 3.77, 39.33], [-1.18, 1.88, 39.22], [-2.57, 5.57, 37.54], [-9.28, 3.87, 37.5], [-4.01, 3.66, 37.44], [-2.54, 1.93, 37.39], [-10.57, 0.03, 35.51], [-1.34, 1.77, 35.47], [-1.26, 5.76, 35.41], [-10.59, 3.68, 35.37], [-3.85, 3.77, 33.7], [-7.95, 5.65, 33.57], [-7.95, 1.88, 33.54], [-9.2, 3.77, 33.43], [-10.59, 7.46, 31.75], [-1.26, 1.98, 31.71], [-1.34, 5.55, 31.65], [-10.56, 3.82, 31.6], [-7.87, 1.93, 29.71], [-9.36, 3.64, 29.71], [-3.91, 3.9, 29.64], [-7.94, 5.55, 29.59], [-1.11, 5.65, 27.95], [-10.6, 3.73, 27.82], [-5.28, 3.82, 27.8], [-1.21, 1.89, 27.62], [-2.28, 5.68, 25.85], [-9.34, 3.72, 25.88], [-4.0, 3.85, 25.89], [-3.08, 1.87, 26.37]], "relaxed_positions_A": [[-1.02, 3.74, 6.54], [-1.03, 7.54, 6.58], [-0.08, 5.64, 7.5], [-0.06, 1.87, 7.54], [-2.51, 3.74, 7.63], [-2.53, 7.55, 7.65], [-2.75, 5.64, 7.51], [-2.87, 1.87, 7.45], [-4.1, 7.49, 8.73], [-1.42, 3.67, 9.05], [-4.04, 3.79, 8.8], [-1.48, 0.05, 9.12], [-2.7, 1.88, 10.29], [-2.7, 5.63, 10.24], [-10.69, 7.54, 10.24], [-0.01, 3.75, 10.24], [-5.22, 1.86, 10.26], [-0.09, 5.65, 10.22], [-1.34, 3.67, 11.6], [-3.92, 7.44, 11.49], [-1.23, 0.06, 11.71], [-4.02, 3.85, 11.59], [0.0, 5.65, 12.92], [0.0, 1.87, 12.92], [-2.67, 3.76, 12.92], [-2.67, 7.54, 12.92], [-2.52, 5.65, 12.92], [-2.83, 1.87, 12.92], [-4.09, 7.43, 14.18], [-1.26, 3.65, 14.18], [-3.94, 3.87, 14.33], [-1.41, 0.09, 14.33], [-2.67, 1.88, 15.59], [-2.67, 5.65, 15.59], [0.0, 7.54, 15.59], [0.0, 3.76, 15.59], [-5.2, 1.88, 15.59], [-0.15, 5.65, 15.59], [-1.41, 3.66, 16.85], [-3.94, 7.44, 16.85], [-1.26, 0.1, 17.0], [-4.09, 3.87, 17.0], [0.0, 5.66, 18.26], [0.0, 1.88, 18.26], [-2.67, 3.77, 18.26], [-2.67, 7.55, 18.26], [-2.52, 5.66, 18.26], [-2.83, 1.88, 18.26], [-4.04, 7.45, 19.58], [-1.24, 3.67, 19.49], [-3.91, 3.88, 19.71], [-1.37, 0.09, 19.62], [-2.64, 1.88, 20.89], [-2.7, 5.69, 20.92], [-5.36, 7.55, 20.94], [-5.36, 3.78, 20.94], [-5.2, 1.89, 20.91], [-0.09, 5.66, 20.89], [-1.5, 3.79, 22.09], [-4.05, 7.54, 22.34], [-1.36, 7.54, 22.21], [-4.18, 3.82, 22.48], [-5.47, 5.63, 23.95], [-5.23, 1.86, 23.53], [-2.64, 3.81, 23.51], [-2.61, 7.54, 23.53], [-2.9, 5.67, 23.63], [-2.66, 1.89, 23.58], [-1.27, 4.06, 24.71], [-1.29, 7.28, 24.78], [-6.37, 3.74, 6.54], [-6.38, 7.54, 6.58], [-5.43, 5.64, 7.5], [-5.41, 1.87, 7.54], [-7.86, 3.74, 7.63], [-7.88, 7.55, 7.65], [-8.1, 5.64, 7.51], [-8.22, 1.87, 7.45], [-9.45, 7.49, 8.73], [-6.76, 3.67, 9.05], [-9.39, 3.79, 8.8], [-6.83, 0.05, 9.12], [-8.05, 1.88, 10.29], [-8.05, 5.63, 10.24], [-5.34, 7.54, 10.24], [-5.36, 3.75, 10.24], [-10.57, 1.86, 10.26], [-5.44, 5.65, 10.22], [-6.69, 3.67, 11.6], [-9.26, 7.44, 11.49], [-6.58, 0.06, 11.71], [-9.37, 3.85, 11.59], [-5.35, 5.65, 12.92], [-5.35, 1.87, 12.92], [-8.02, 3.76, 12.92], [-8.02, 7.54, 12.92], [-7.87, 5.65, 12.92], [-8.17, 1.87, 12.92], [-9.44, 7.43, 14.18], [-6.61, 3.65, 14.18], [-9.29, 3.87, 14.33], [-6.76, 0.09, 14.33], [-8.02, 1.88, 15.59], [-8.02, 5.65, 15.59], [-5.35, 7.54, 15.59], [-5.35, 3.76, 15.59], [-10.55, 1.88, 15.59], [-5.5, 5.65, 15.59], [-6.76, 3.66, 16.85], [-9.29, 7.44, 16.85], [-6.61, 0.1, 17.0], [-9.44, 3.87, 17.0], [-5.35, 5.66, 18.26], [-5.35, 1.88, 18.26], [-8.02, 3.77, 18.26], [-8.02, 7.55, 18.26], [-7.87, 5.66, 18.26], [-8.17, 1.88, 18.26], [-9.39, 7.48, 19.57], [-6.58, 3.69, 19.49], [-9.26, 3.85, 19.7], [-6.72, 0.08, 19.61], [-8.08, 1.87, 20.9], [-8.0, 5.67, 20.91], [-0.01, 0.0, 20.94], [-0.01, 3.77, 20.95], [-10.61, 1.89, 20.95], [-5.46, 5.67, 20.96], [-6.84, 3.66, 22.09], [-9.37, 7.43, 22.31], [-6.72, 0.13, 22.2], [-9.51, 3.88, 22.43], [-10.59, 5.71, 23.57], [-0.16, 1.92, 24.04], [-8.0, 3.73, 23.5], [-7.96, 0.04, 23.51], [-7.91, 5.67, 23.59], [-8.39, 1.88, 23.57], [-6.63, 3.43, 24.69], [-6.66, 0.36, 24.76], [-5.65, 3.77, 46.54], [-6.73, 5.58, 47.23], [-6.72, 1.99, 47.27], [-5.49, 0.01, 46.79], [-9.16, 0.01, 45.29], [-2.55, 1.86, 45.28], [-2.46, 5.69, 45.28], [-3.82, 7.53, 45.06], [-5.23, 3.67, 43.38], [-6.6, 5.76, 43.34], [-6.69, 1.78, 43.27], [-5.2, 0.05, 43.25], [-2.53, 5.71, 41.36], [-4.01, 7.44, 41.31], [-9.27, 0.1, 41.26], [-2.56, 1.79, 41.22], [-6.51, 1.88, 39.54], [-5.27, 7.55, 39.42], [-10.62, 7.55, 39.38], [-6.52, 5.66, 39.27], [-7.91, 1.79, 37.59], [-3.92, 0.1, 37.55], [-9.35, 7.45, 37.49], [-7.88, 5.71, 37.44], [-5.21, 3.82, 35.57], [-6.68, 5.56, 35.52], [-6.6, 1.99, 35.46], [-5.24, 7.46, 35.42], [-9.19, 7.55, 33.75], [-2.59, 1.88, 33.63], [-2.59, 5.66, 33.59], [-3.84, 7.55, 33.48], [-5.24, 3.68, 31.8], [-6.6, 5.77, 31.76], [-6.68, 1.78, 31.7], [-5.2, 0.04, 31.65], [-2.51, 5.7, 29.76], [-4.01, 7.4, 29.74], [-9.25, 0.11, 29.68], [-2.6, 1.77, 29.66], [-6.45, 1.9, 28.0], [-5.24, 7.56, 27.85], [-10.63, 0.02, 27.85], [-6.56, 5.7, 27.7], [-7.61, 1.9, 25.9], [-4.04, 7.47, 25.87], [-9.36, 0.08, 25.91], [-8.43, 5.69, 26.46], [-0.3, 7.55, 46.54], [-1.38, 1.8, 47.23], [-1.37, 5.77, 47.27], [-0.14, 3.79, 46.79], [-3.81, 3.79, 45.29], [-7.9, 5.64, 45.28], [-7.81, 1.91, 45.28], [-9.17, 3.75, 45.06], [-10.58, 7.45, 43.38], [-1.25, 1.98, 43.34], [-1.34, 5.56, 43.27], [-10.55, 3.83, 43.25], [-7.88, 1.93, 41.36], [-9.35, 3.67, 41.31], [-3.92, 3.87, 41.26], [-7.91, 5.57, 41.22], [-1.16, 5.66, 39.54], [-10.62, 3.77, 39.42], [-5.27, 3.77, 39.38], [-1.17, 1.88, 39.27], [-2.56, 5.57, 37.59], [-9.27, 3.88, 37.55], [-4.01, 3.67, 37.49], [-2.53, 1.93, 37.44], [-10.56, 0.04, 35.57], [-1.33, 1.78, 35.52], [-1.25, 5.76, 35.46], [-10.59, 3.68, 35.42], [-3.84, 3.77, 33.75], [-7.94, 5.66, 33.63], [-7.94, 1.88, 33.59], [-9.19, 3.77, 33.48], [-10.59, 7.46, 31.8], [-1.25, 1.99, 31.76], [-1.33, 5.56, 31.7], [-10.55, 3.82, 31.65], [-7.87, 1.93, 29.77], [-9.37, 3.62, 29.74], [-3.9, 3.89, 29.69], [-7.95, 5.54, 29.66], [-1.1, 5.65, 27.98], [-10.6, 3.74, 27.84], [-5.27, 3.83, 27.84], [-1.23, 1.89, 27.69], [-2.27, 5.68, 25.89], [-9.33, 3.72, 25.9], [-4.0, 3.85, 25.9], [-3.13, 1.87, 26.47]], "largest_force_eV_per_A": 0.078}, "notes_on_the_results": {"warnings": ["LaAlO₃'s bare levels, and so the dipole, are those of its partly filled plane, and may be far from a real surface's. So may the line-up, where the crystals hardly bond.", "r²SCAN all but closes Cu₂SnS₃'s gap, so its edges are less sure."]}, "run_times": ["structure search with the learned potential PET-MAD and D3 (236 atoms): 1,468 s on 16 vCPUs (AMD EPYC).", "r²SCAN+rVV10 potentials and edges of a bulk crystal in our DFT code, 2 runs (10 to 12 atoms): 9 to 27 s each on 16 vCPUs (Intel Xeon).", "HSE06 band edges of a bulk crystal in our DFT code, 2 runs (10 to 12 atoms): 6 to 27 s each on 16 vCPUs (AMD EPYC).", "r²SCAN+rVV10 relaxation of a slab in our DFT code, 7 runs (96 to 236 atoms): 46 to 1,318 s each on 16 vCPUs (AMD EPYC, Intel Xeon).", "r²SCAN+rVV10 single point of a slab in our DFT code, 7 runs (96 to 236 atoms): 41 to 664 s each on 16 vCPUs (AMD EPYC, Intel Xeon)."]}